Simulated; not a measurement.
{"film": "amorphous InGaZnO₄ (cooled at 3 K/ps)", "defect": "a doubly ionised oxygen vacancy", "series": "Oxygen vacancies in whole cells of amorphous In–Ga–Zn oxides, from film to film", "method": "Plane-wave PAW DFT in our DFT code, at the one k-point (¼, ¼, ¼) and at the film's own fixed lattice. r²SCAN found the structures, with the middle of a smooth cutoff at 330 eV in the searches and then at 540 eV. HSE06, DD-PBE0 and HISS are single points at those structures, at 510 eV. DD-PBE0 has 1/ε∞ = 0.275 of exact exchange, by the film's calculated ε∞, and HISS is a double range-separated hybrid. An even number of electrons was relaxed without spin, and then tested for a lower magnetic state in r²SCAN, but not in the hybrids. \"HSE06, relaxed\" has each structure converged again in HSE06. The search alone was at the k-point (½, ½, ½). A site is named by the metals about its O in the perfect film. A vacancy's site is the O's place that is left over when all O are matched to those by the least movement. The vacancy was relaxed at every O, and again with each near O halfway into it. Further starts came from a learned potential, which relaxed nine hard shakes at every O, and annealed the 16 lowest sites for 16 ps at up to 900 K. The neutral vacancy was relaxed at every O and about the lowest ionised forms, with metals drawn together, but had no anneal of its own, which may raise the level. A neutral form counts only if it keeps its electrons, though one that gives them to the conduction band may lie lower. A minimum or a hop wasn't kept if its atoms that move over 0.5 Å (16 or more, for a neutral form) form a chain across the cell, and so join their own images. A glass can relax for good when it's disturbed. So at low or limiting minima the defect was undone and the film relaxed, and any gain of over 0.05 eV was added back there, and at each minimum that is nearer to that film than to the first. That test can miss a gain, so a low site may still owe some of its depth to one. It can also find a gain that a form hadn't taken, which puts that form too high. A vacancy's O was put back in its own place and in other holes, 24 of them for the lowest sites. Hops between those minima were then tried in rounds, the likeliest to carry the flow first, by nudged elastic bands, and each saddle was converged and relaxed down both sides. It gets the lesser of their gains, and lies no lower than either. A converged elastic band also joins its own ends, at its top, and a low one that failed to was run longer, with twice the images. A band can step over a narrow saddle or a gain, or pass through a minimum or a hop that spans the cell, and so may join its ends too low. A minimum's chain across the cell was counted from the first film. But once the search had ended, up to two refused minima of charge +2 were tested further, if they lay over 0.05 eV under the lowest and had no chain as counted from a film that had relaxed for good. Each was kept if it stayed that low after more tests for a gain, and also after allowing for its change against plain vacancies in a cell four times as large. A gain that those tests found was also added back at any kept minimum that is nearer to its film than to every earlier one. The long-range barrier is the top of the lowest way that was found from a site to its own periodic image, over the cell's lowest site, without the zero-point energy. The diffusivity D is that of one defect in equilibrium on the whole periodic network, as the mean of three axes. The search aims at the lowest way in any direction, so D is often that of one channel, which repeats from cell to cell. Rates are from harmonic transition-state theory with quantum modes and no thermal expansion, times Skodje and Truhlar's tunnelling factor for a parabolic barrier. A prefactor is one saddle's rate divided by exp(−barrier/kT), so it includes the zero-point energy, which the barrier leaves out. Every method's rate has r²SCAN's prefactor, in which any other mode within 15 cm⁻¹ of zero counts as 15. The modes are the whole cell's, at the search's settings. A site's share of the time includes its vibrations' free energy, and a rate from the lowest site counts only for that site's share. Only the sites and saddles that matter most were converged at 540 eV, and have their own hybrids and modes. The rest keep the search's energies, moved as those moved on average, though a hybrid can reorder them by a few tenths of an eV. A linear fit of ours, of the hybrids' energies to interatomic distances, then picked any further minima of charge +2 that a hybrid might put under the lowest, and up to three of those were converged too. One was passed over if it lay in another relaxed film, or if its own or a neighbour's undoing showed a gain in r²SCAN, or by that fit one of over half its depth in a hybrid. No value is the fit's. It also picked saddles to converge, where their assumed heights made a hybrid's way across seem too low or too high. A step's free energy is never taken as lower than that of either end. Where unconverged minima more than halved D in that way, the weightiest were converged too. A missed hop would make D too low, and a missed deeper site too high. A real film also has rarer and deeper sites than one cell, and other defects that trap, so fewer defects should move more slowly there. A formation energy has the Fermi level at the same method's conduction edge, with the atoms at rest, counts O from ½O₂ and H from ½H₂, and has Kumagai and Oba's correction for a charge's images, as the mean over the cell's converged structures at that charge. The level is the Fermi level at which the lowest forms that were found at the two charges tie, wherever they lie in the cell. It's counted from that edge, so one in the gap is negative. D is the vacancy's, as the net flow of O that it carries, and not a tracer's. D at the edge is for the Fermi level at the conduction edge, if the ionised vacancy freely becomes the cell's lowest neutral one, which is assumed not to move. That one's hops would raise it, and a lower neutral form would lower it. It leaves out the charge +1, and the change in vibrations between those two. In, Ga and Zn count as bonded to O within 2.65, 2.35 and 2.5 Å, and to H within 2.45, 2.2 and 2.25. A bond to O is broken or made if it passes that by 0.15 Å on both sides.", "film's_making": "The film is modelled by 8 cubic, periodic and stoichiometric cells of 168 atoms, with no surface and no hydrogen of their own. A learned potential cooled each from a melt, at 3 K/ps from 1,900 to 700 K, at no pressure. r²SCAN relaxed the cells to zero pressure, though a cube keeps a shear stress of about 1 GPa, and aged them: it put a vacancy (neutral, and +2) or a proton at each O, or a hydride beside each metal atom, relaxed, undid that and relaxed again, and kept any form that was over 0.04 eV lower with no O–O or metal–metal bond. A wider search can still find lower ones. A sputtered or ALD film isn't made so, and its structure may differ.", "known_errors": "An ionised vacancy's change fills much of so small a cell, so one cell's figures are rough. In six cells of different compositions, r²SCAN's search went on with more starts at every O, about 65% more hops and a longer anneal at 1,000 K. That found a lower way across in three, by 0.10 to 0.32 eV, and moved the barrier by 0.13 eV (root mean square; 9%) and D at 300 °C by 0.9 of a decade. In 12 cells the lowest site and the two weightiest saddles were converged again in a cell eight times as large, in r²SCAN at the lower cutoff and with no new search. The heights of 19 saddles moved by 0.27 eV (root mean square; 19% of the mean barrier), and by up to 0.8, while 5 didn't converge. None of those cells was of lowered density. A minimum that is nearer to several relaxed films than to the first takes the greatest of their gains, which may be too much. At the search's own sites every method takes r²SCAN's gain, which the lowest has in about a third of the cells. Some of a site's depth in a hybrid may be a gain of the film's that r²SCAN lacks. The remaining tests were of single hops in such films. At the full cutoff and with opposite finite differences, 12 hops' r²SCAN prefactors moved by 0.08 of a decade (root mean square; 20%), but the harmonic approximation itself wasn't tested. At the same structures, 31 r²SCAN barriers differed in VASP by 0.05 eV (root mean square; 6%). Against the RPA at the same structures, 36 barriers of defects with H were on average 12% lower in r²SCAN, and 7 to 8% in HSE06 and DD-PBE0, while HISS's scattered by 12%. For 24 of bare vacancies, the root mean square difference was 5% in HSE06 and DD-PBE0, 10% in r²SCAN and 14% in HISS.", "lab_check": "We found no measured barrier or rate that is known to be this defect's, so these values are unchecked. Models of films' anneals and transistors' drift that were built on like calculations have missed their tests against measurements.", "cell": {"name": "cell 1", "atoms": "In24 Ga24 Zn24 O96", "side_Å": 12.86, "film's_density_g/cm³": 5.88, "defects_per_cm³": "5e+20"}, "search": "724 relaxations and 630 tried hops gave 489 minima and 305 saddles that were kept. Of those, 6 sites and 15 tops were converged at 540 eV and kept, which in r²SCAN at 300 °C have 99% of the defect's time and 79% of the resistance. The main ones are given.", "lowest_sites": [{"site": "O 99 (InZn2)", "film's_change": {"furthest_move": "O by 1.68 Å", "move_over_0.5_Å": "17 O, 4 Ga, 4 Zn and 1 In", "bonds_broken": "4 In–O, 4 Ga–O and 4 Zn–O", "bonds_made": "1 In–O, 6 Ga–O and 8 Zn–O"}, "over_the_lowest_eV": {"r²SCAN": 0.0, "HSE06": 0.04, "DD-PBE0": 0.1, "HISS": 0.5, "HSE06, relaxed": 0.05}, "share_of_the_defect's_time_in_r²SCAN": {"100 °C": "75%", "400 °C": "44%"}, "notes": ["Here or in a minimum beside it the film itself has relaxed for good, for which 0.08 eV, from the search, was added to every method's energy."]}, {"site": "O 100 (Ga3)", "film's_change": {"furthest_move": "O by 1.28 Å", "move_over_0.5_Å": "7 O, 5 Ga, 3 In and 2 Zn", "bonds_broken": "4 In–O, 5 Ga–O and 2 Zn–O", "bonds_made": "1 In–O, 6 Ga–O and 3 Zn–O"}, "over_the_lowest_eV": {"r²SCAN": 0.04, "HSE06": 0.0, "DD-PBE0": 0.02, "HISS": 0.14, "HSE06, relaxed": 0.01}, "share_of_the_defect's_time_in_r²SCAN": {"100 °C": "7%", "400 °C": "12%"}}, {"site": "O 100 (Ga3)", "film's_change": {"furthest_move": "O by 1.29 Å", "move_over_0.5_Å": "7 O, 3 Ga, 1 Zn and 2 In", "bonds_broken": "3 In–O, 3 Ga–O and 1 Zn–O", "bonds_made": "5 Ga–O and 2 Zn–O"}, "over_the_lowest_eV": {"r²SCAN": 0.04, "HSE06": 0.0, "DD-PBE0": 0.02, "HISS": 0.2, "HSE06, relaxed": 0.0}, "share_of_the_defect's_time_in_r²SCAN": {"100 °C": "12%", "400 °C": "23%"}}, {"site": "O 81 (In2Ga)", "film's_change": {"furthest_move": "Zn by 1.00 Å", "move_over_0.5_Å": "1 Zn, 2 Ga and 2 O", "bonds_broken": "1 In–O, 2 Ga–O and 2 Zn–O", "bonds_made": "1 In–O, 2 Ga–O and 3 Zn–O"}, "over_the_lowest_eV": {"r²SCAN": 0.17, "HSE06": 0.01, "DD-PBE0": 0.0, "HISS": 0.0, "HSE06, relaxed": 0.02}, "share_of_the_defect's_time_in_r²SCAN": {"100 °C": "0%", "400 °C": "0%"}}], "lowest_way_across_in_r²SCAN": {"steps": 17, "sites": "O 84 (Ga2Zn2), O 148 (Ga2Zn), O 100 (Ga3), O 125 (InGaZn2), O 99 (InZn2), O 109 (In2Ga), O 149 (InZn3), O 153 (InGaZn), O 84 (Ga2Zn2)"}, "limiting_steps": [{"step": "the film rearranges about the defect", "top": "a saddle", "sites": ["InGaZn", "Ga2Zn"], "O_moves_Å": 0.43, "film's_change": {"furthest_move": "Ga by 1.18 Å", "move_over_0.5_Å": "1 Ga, 1 In and 3 O", "bonds_broken": "1 In–O and 1 Ga–O", "bonds_made": "2 In–O and 2 Ga–O"}, "moving_O's_metals": "Ga at 1.83 Å (4 O), Zn at 1.99 Å (4 O), Zn at 2.01 Å (4 O)", "atoms_within_3.5_Å_of_the_moving_O_xyz": "O 0.00 0.00 0.00; Ga 0.08 0.21 1.82; Zn -1.44 1.25 -0.57; Zn -0.71 -1.88 -0.09; O -1.22 -1.43 -1.91; Ga 2.21 0.73 -1.42; O 0.91 1.37 -2.45; O -1.62 0.75 2.36; O 1.09 1.70 2.19; Ga -0.61 0.05 -2.94; O 0.55 -1.38 2.72; O -2.03 -1.82 1.56; O -0.97 3.11 -0.21; O -3.19 0.67 -0.15; O 2.96 -1.01 1.31; Ga -3.08 -0.27 1.45; O 3.05 1.58 -0.13; O 2.82 -0.97 -1.72", "imaginary_wavenumber_cm⁻¹": 107, "over_the_lowest_site_eV": {"r²SCAN": 1.55, "HSE06": 1.62, "DD-PBE0": 1.69, "HISS": 2.05, "HSE06, relaxed": 1.6}, "prefactor_from_r²SCAN's_lowest_site_THz": {"100 °C": 100.0, "200 °C": 130.0, "300 °C": 140.0, "400 °C": 160.0}, "share_of_the_network's_resistance_in_r²SCAN": {"100 °C": "53%", "400 °C": "10%"}, "sets_the_barrier_in": ["r²SCAN"]}, {"step": "the film rearranges about the defect", "top": "a saddle", "sites": ["Ga2Zn", "InGaZn"], "O_moves_Å": 1.17, "film's_change": {"furthest_move": "O by 1.17 Å", "move_over_0.5_Å": "2 O, 1 Ga and 1 In", "bonds_broken": "1 In–O and 1 Ga–O", "bonds_made": "1 In–O and 1 Ga–O"}, "moving_O's_metals": "Ga at 1.79 Å (4 O), Zn at 1.85 Å (4 O)", "atoms_within_3.5_Å_of_the_moving_O_xyz": "O 0.00 0.00 0.00; Ga 0.95 -0.53 -1.42; Zn -0.34 1.80 -0.24; Ga -1.66 -0.87 1.73; O 1.77 -2.07 -0.89; O -0.65 0.11 2.82; O -0.83 -2.48 1.35; O 0.09 -0.94 -2.98; O -1.79 2.13 -1.52; O 1.35 2.91 -0.42; O -3.16 -0.23 0.79; Zn 2.76 -1.65 0.71; O 2.42 0.58 -2.19; O -0.52 3.00 1.32; Zn -0.07 1.96 2.85", "imaginary_wavenumber_cm⁻¹": 81, "over_the_lowest_site_eV": {"r²SCAN": 1.59, "HSE06": 1.65, "DD-PBE0": 1.71, "HISS": 1.97, "HSE06, relaxed": 1.6}, "prefactor_from_r²SCAN's_lowest_site_THz": {"100 °C": 150.0, "200 °C": 210.0, "300 °C": 260.0, "400 °C": 290.0}, "share_of_the_network's_resistance_in_r²SCAN": {"100 °C": "22%", "400 °C": "21%"}}, {"step": "one O shifts, by under 1.5 Å", "top": "a saddle", "sites": ["In2Ga"], "O_moves_Å": 0.93, "film's_change": {"furthest_move": "O by 0.93 Å", "move_over_0.5_Å": "1 O", "bonds_broken": "1 Zn–O", "bonds_made": "1 In–O"}, "moving_O's_metals": "Zn at 1.95 Å (4 O), Ga at 1.97 Å (5 O), In at 2.13 Å (6 O)", "atoms_within_3.5_Å_of_the_moving_O_xyz": "O 0.00 0.00 0.00; Zn 1.93 0.29 0.13; Ga -1.16 -1.50 0.51; In -1.10 1.38 -1.19; O -2.35 -0.64 -0.77; O 1.73 0.31 2.15; O -0.10 -2.56 -1.09; Zn 0.28 -1.25 -2.48; O -0.22 2.75 0.61; O -0.05 -2.31 1.78; In 0.02 1.75 2.45; O 2.64 -1.63 0.10; Zn 1.70 -1.61 2.04; O -1.08 -0.10 -3.10; O 0.24 2.53 -2.22; O 2.78 1.92 -0.42", "imaginary_wavenumber_cm⁻¹": 69, "over_the_lowest_site_eV": {"r²SCAN": 1.17, "HSE06": 1.14, "DD-PBE0": 1.17, "HISS": 1.34, "HSE06, relaxed": 1.15}, "prefactor_from_r²SCAN's_lowest_site_THz": {"100 °C": 0.46, "200 °C": 0.68, "300 °C": 0.85, "400 °C": 0.97}, "share_of_the_network's_resistance_in_r²SCAN": {"100 °C": "0%", "400 °C": "25%"}}, {"step": "O moves into the vacancy", "top": "a saddle", "sites": ["Ga2Zn", "In2Ga"], "O_moves_Å": 1.72, "film's_change": {"furthest_move": "O by 1.72 Å", "move_over_0.5_Å": "6 O, 1 Zn and 1 Ga", "bonds_broken": "1 Ga–O and 2 Zn–O", "bonds_made": "1 In–O, 1 Ga–O and 2 Zn–O"}, "moving_O's_metals": "Ga at 1.90 Å (5 O), Zn at 1.98 Å (4 O), Zn at 2.07 Å (4 O)", "atoms_within_3.5_Å_of_the_moving_O_xyz": "O 0.00 0.00 0.00; Ga -1.11 -1.32 0.81; Zn 0.08 1.41 -1.39; Zn 0.67 1.45 1.32; Ga 1.05 -1.07 -1.94; O 2.46 -0.43 -1.07; O -2.70 -0.56 -0.17; O 0.03 2.83 0.19; O 0.00 -1.65 2.42; O -0.29 -2.94 0.23; O 0.21 -0.30 -3.31; O 1.77 2.48 -1.71; O -1.25 1.95 -2.63", "imaginary_wavenumber_cm⁻¹": 97, "over_the_lowest_site_eV": {"r²SCAN": 1.58, "HSE06": 1.5, "DD-PBE0": 1.52, "HISS": 1.62, "HSE06, relaxed": 1.5}, "prefactor_from_r²SCAN's_lowest_site_THz": {"100 °C": 4.7, "200 °C": 7.3, "300 °C": 9.2, "400 °C": 11.0}, "share_of_the_network's_resistance_in_r²SCAN": {"100 °C": "1%", "400 °C": "1%"}, "sets_the_barrier_in": ["HSE06", "DD-PBE0", "HSE06, relaxed"]}, {"step": "the film rearranges about the defect", "top": "a saddle", "sites": ["In2GaZn"], "O_moves_Å": 1.44, "film's_change": {"furthest_move": "O by 1.44 Å", "move_over_0.5_Å": "9 O, 2 Zn and 1 Ga", "bonds_broken": "2 In–O, 2 Ga–O and 4 Zn–O", "bonds_made": "2 In–O, 1 Ga–O and 7 Zn–O"}, "moving_O's_metals": "Ga at 1.87 Å (4 O), Zn at 2.07 Å (4 O), In at 2.11 Å (5 O)", "atoms_within_3.5_Å_of_the_moving_O_xyz": "O 0.00 0.00 0.00; Ga -0.80 -1.31 -1.07; Zn -1.83 0.97 -0.11; In 1.51 1.24 0.81; Zn 1.26 -1.96 1.09; O -2.48 -0.87 -0.37; O 2.73 -0.51 0.24; O 1.36 0.68 -2.45; O -0.45 -3.01 -0.47; O -1.69 2.40 1.16; O 0.72 1.63 2.63; Ga 2.73 -0.31 -1.64; O -0.79 -1.54 -2.88; Zn -1.50 1.36 2.78; O -2.14 -0.47 2.67; O 2.37 2.52 -0.56", "imaginary_wavenumber_cm⁻¹": 76, "over_the_lowest_site_eV": {"r²SCAN": 1.4, "HSE06": 1.42, "DD-PBE0": 1.46, "HISS": 1.64, "HSE06, relaxed": 1.41}, "prefactor_from_r²SCAN's_lowest_site_THz": {"100 °C": 17.0, "200 °C": 25.0, "300 °C": 30.0, "400 °C": 34.0}, "share_of_the_network's_resistance_in_r²SCAN": {"100 °C": "0%", "400 °C": "0%"}, "sets_the_barrier_in": ["HISS"]}], "long-range_barrier_eV": {"r²SCAN": 1.55, "HSE06": 1.5, "DD-PBE0": 1.52, "HISS": 1.64, "HSE06, relaxed": 1.5}, "its_range_across_methods": {"eV": 0.14, "percent_of_their_mean": 9}, "that_barrier_plus_the_lowest_site's_formation_energy_eV": {"r²SCAN": 3.46, "HSE06": 3.64, "DD-PBE0": 4.47, "HISS": 4.65, "HSE06, relaxed": 3.71}, "plainly_relaxed_vacancies_over_the_lowest_site_in_r²SCAN_eV": {"least": 0.26, "median": 1.6}, "level_(+2/0)_between_the_lowest_forms,_from_the_conduction_edge_eV": {"r²SCAN": 0.48, "HSE06": 0.24, "DD-PBE0": -0.15, "HISS": -0.04, "HSE06, relaxed": 0.21}, "diffusivity": {"100 °C": {"log10_of_D_in_cm²/s": {"r²SCAN": -21.1, "HSE06": -21.6, "DD-PBE0": -21.7, "HISS": -21.8, "HSE06, relaxed": -21.3}, "range_in_decades": 0.7, "log10_of_D_at_the_edge": {"r²SCAN": -21.1, "HSE06": -21.6, "DD-PBE0": -23.7, "HISS": -22.6, "HSE06, relaxed": -21.3}}, "200 °C": {"log10_of_D_in_cm²/s": {"r²SCAN": -16.6, "HSE06": -17.1, "DD-PBE0": -17.3, "HISS": -17.4, "HSE06, relaxed": -16.8}, "range_in_decades": 0.8, "log10_of_D_at_the_edge": {"r²SCAN": -16.6, "HSE06": -17.1, "DD-PBE0": -18.5, "HISS": -17.9, "HSE06, relaxed": -16.8}}, "300 °C": {"log10_of_D_in_cm²/s": {"r²SCAN": -13.8, "HSE06": -14.2, "DD-PBE0": -14.3, "HISS": -14.6, "HSE06, relaxed": -13.9}, "range_in_decades": 0.8, "log10_of_D_at_the_edge": {"r²SCAN": -13.8, "HSE06": -14.2, "HSE06, relaxed": -13.9}}, "400 °C": {"log10_of_D_in_cm²/s": {"r²SCAN": -11.9, "HSE06": -12.2, "DD-PBE0": -12.3, "HISS": -12.6, "HSE06, relaxed": -12.0}, "range_in_decades": 0.8, "log10_of_D_at_the_edge": {"r²SCAN": -11.9, "HSE06": -12.2, "DD-PBE0": -12.7, "HISS": -12.9, "HSE06, relaxed": -12.0}}}, "Arrhenius_fit_of_D": {"activation_energy_eV": {"r²SCAN": 1.53, "HSE06": 1.56, "DD-PBE0": 1.56, "HISS": 1.51, "HSE06, relaxed": 1.55}, "log10_of_D0_in_cm²/s": {"r²SCAN": -0.3, "HSE06": -0.5, "DD-PBE0": -0.6, "HISS": -1.3, "HSE06, relaxed": -0.3}}, "notes": ["The defect was undone at 53 minima of charge +2, and gains of up to 0.34 eV were added back at 18 of all 489.", "In the search's r²SCAN a refused minimum lay 0.66 eV (43% of the long-range barrier) under the lowest site, in a film that had relaxed for good, with the gain that was then known added back. It wasn't kept, as its own or a neighbouring minimum's test found a still lower film, though it may not have taken all that gain."], "run_times": ["rough r²SCAN relaxations of a search, in our DFT code, 13 runs (168 atoms): 37 to 333 s each on 8 vCPUs (AMD EPYC).", "rough r²SCAN searches for saddles, from guesses or nudged elastic bands, with their descents, in our DFT code, 210 runs (167 atoms): 27 to 161 s each on one H200.", "rough r²SCAN relaxations of a search, in our DFT code, 214 runs (168 atoms): 8 to 44 s each on one H200.", "rough r²SCAN nudged elastic bands with twice the images, and their saddles and descents, in our DFT code, 2 runs (167 atoms): 49 to 56 s each on one H200.", "rough r²SCAN relaxations of a search, in our DFT code, 24 runs (168 atoms): 103 to 1,269 s each on 4 vCPUs (AMD EPYC, Intel Xeon).", "r²SCAN relaxation and single point, in our DFT code, 6 runs (167 atoms): 12 to 17 s each on one H200.", "single points in HSE06, DD-PBE0, HISS, with the search for lower states, in our DFT code, 17 runs (167 atoms): 37 to 65 s each on one H200.", "HSE06 relaxation and single point, in our DFT code, 6 runs (167 atoms): 20 to 25 s each on one H200.", "the whole cell's rough r²SCAN force constants, by finite differences, in our DFT code, 17 runs (167 atoms): 116 to 158 s each on one H200.", "r²SCAN saddle search and single point, in our DFT code, 11 runs (167 atoms): 13 to 20 s each on one H200.", "HSE06 saddle search and single point, in our DFT code, 11 runs (167 atoms): 25 to 42 s each on one H200.", "the molecule O₂ in each method, in our DFT code (2 atoms): 256 s on 8 vCPUs (AMD EPYC).", "r²SCAN saddle search and single point, in our DFT code, 4 runs (167 atoms): 169 to 479 s each on 8 vCPUs (AMD EPYC, Intel Xeon).", "single points in HSE06, DD-PBE0, HISS, with the search for lower states, in our DFT code, 4 runs (167 atoms): 44 to 73 s each on one H100.", "HSE06 saddle search and single point, in our DFT code, 4 runs (167 atoms): 29 to 45 s each on one H100.", "the whole cell's rough r²SCAN force constants, by finite differences, in our DFT code, 4 runs (167 atoms): 136 to 189 s each on one H100."]}